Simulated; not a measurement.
{"formula": "Al2TeO6", "space_group": "P4_2/mnm", "property": "effective masses", "method": {"name": "r²SCAN without spin–orbit coupling or phonons, as the bare bands' conductivity masses, averaged over each edge's carriers at 300 K", "program": "The DFT code and BoltzTraP2 26.3.1", "known_error": "In our tests against HSE06 with spin–orbit coupling, r²SCAN's mean masses were 8% off for the electrons of 12 semiconductors and 13% off for the holes of nine, which were mostly too light."}, "notes": ["A carrier's mass is the harmonic mean over directions.", "The distance to the next band is the least at one k-point, among the states within 0.1 eV of the edge.", "The remaining notes are on the crystal's structure and ground state.", "The gap in r²SCAN is typically 20 to 30% too narrow, by our tests."], "structure": {"cell": {"a": 4.455, "c": 8.724}, "sites": [["Al", "4e", 0, 0, 0.335], ["Te", "2a", 0, 0, 0], ["O", "4f", 0.3066, 0.3066, 0], ["O", "8j", 0.3038, 0.3038, 0.332]], "relaxed_in": "r²SCAN", "starting_structure": "a guess, made by putting other elements into another crystal's structure, and relaxing or resizing it with learned potentials"}, "values": {"electron_mass_mₑ": 0.48, "electron_masses_by_direction_mₑ": {"in the ab plane": 0.48, "along c": 0.47}, "electron_density_of_states_mass_mₑ": 0.46, "effective_density_of_conduction_states_at_300_K_per_cm3": 7.9e+18, "conduction_bottom_at": "Γ", "distance_to_the_next_conduction_band_eV": 0.75, "hole_mass_mₑ": 1.4, "hole_masses_by_direction_mₑ": {"in the ab plane": 1.2, "along c": 1.8}, "hole_density_of_states_mass_mₑ": 1.4, "effective_density_of_valence_states_at_300_K_per_cm3": 4e+19, "valence_top_at": "Γ", "distance_to_the_next_valence_band_eV": 0.5}, "ground_state": {"method": "r²SCAN", "program": "dft", "energy_above_hull_meV_per_atom": 0, "magnetic_order": "none"}, "run_times": {"this_property": ["r²SCAN single point with band energies, 2 runs (18 atoms, 75 k-points): 6 s (bands at 40 k-points) and 11 s (bands at 19 k-points) on 4 vCPUs (AMD EPYC).", "r²SCAN single point with band energies, 4 runs (18 atoms, 75 k-points): from 6 s (bands at 76 k-points) to 10 s (bands at 320 k-points) on 16 vCPUs (AMD EPYC), summing to 32 s.", "BoltzTraP2, band interpolation and Boltzmann transport (18 atoms, 3 bands, 187 irreducible k-points): 7 s on 4 vCPUs (AMD EPYC).", "Together these used 10 vCPU-minutes."]}}